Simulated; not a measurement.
{"material": "R-3m Sr₃V₂O₈(0001) on P4/ncc Sr₃SiO₅(110)", "family": "junctions of semiconductors and insulators", "design": {"substrate": "Sr3SiO5", "film": "Sr3V2O8", "fit": 1}, "method": "One abrupt interface between two stoichiometric slabs in vacuum, at 0 K, with the film strained to the substrate. Indices are on the axes of each space group's standard setting. Each crystal was relaxed beforehand in r²SCAN+rVV10 in VASP. The learned potential PET-MAD ranked its faces and endings, and with D3 chose the arrangement, and but for magnetic metals and some other magnets set the film's thinning and inner displacements and each slab's far face, which DFT holds as they are. r²SCAN+rVV10 in our DFT code (PAW, 480 eV, dipole correction) relaxed up to 6 Å on each side of the interface, and the same atoms of each slab alone, for up to three pairs of endings. The values are those of the pair with the highest work of separation less the cost of its two cuts, which is the potential's less what the bare slabs gain in DFT. Band edges are those of the unstrained bulk crystals in HSE06, plus any spin–orbit shift from r²SCAN in VASP, lined up by the atoms' potentials in each slab's middle, and followed to the interface along any field there.", "check_against_measurements": {"summary": "The valence offsets were compared with published measurements on 103 pairs, whatever face was measured, and the conduction offsets on 40, many of them derived from measured gaps. They were 0.91 and 0.93 eV off (root mean square). Half of the valence offsets were within 0.38 eV, but 19 missed by over 1 eV, and the worst by 3.9 eV. Sorted afterwards, those with a face that is said to be made neutral by a partly filled plane, or with a warning of a field, did no better than predicting no change, and those with a gap of over 6 eV were about 1.2 eV off. The work and the dipole are unchecked. About a fifth of the library was added after this comparison: most of its magnets, ordered alloys and semimetals, every crystal of over 24 atoms, and those with Pr, Nd or a noble gas.", "properties": {"valence offset": {"bar": "missed, with a mean error in a change of 0.92 eV, against a bar of 0.35 and 1.76 for predicting no change", "least_change_taken_as_resolved": "0.95 eV"}, "conduction offset": {"bar": "missed, with a mean error in a change of 0.70 eV, against a bar of 0.35 and 1.42 for predicting no change", "least_change_taken_as_resolved": "0.95 eV"}}}, "known_limit": "Our DFT code often warns that a k-mesh, which is shifted off Γ, lacks the crystal's symmetry. For 107 bulk crystals with that warning, the HSE06 gaps were within 0.1 eV of VASP's. Its effect on the slabs is untested.", "warnings": ["Only those faces of Sr₃SiO₅ that have small cells were tried, so it may have one of lower energy.", "Nothing tests how far the two crystals would react in time, or whether this interface could be grown. Other faces, endings or oxygen contents can give very different values."], "caution": "Some of these results are doubtful; see the notes after them.", "substrate": {"formula": "Sr3SiO5", "space_group": "P4/ncc", "lattice_lengths_A": [6.902, 6.902, 10.787], "face": "(110)", "cells_in_the_ending": 1, "outer_planes_before_relaxing": "Sr, Sr₂O₂ at 0.6 Å, Sr at 1.3 Å, O₄ at 1.8 Å (the cut goes through a plane of Sr₂, and leaves it partly filled, with Sr)", "on_the_relaxed_bare_face": "each element's outermost atom lies at a depth of 0.0 Å for Sr, 0.4 Å for O and 2.8 Å for Si", "hse06_gap_eV": 5.61, "r2scan_rvv10_gap_without_spin_orbit_coupling_eV": 4.64, "spin_orbit_coupling_included": true, "bare_ionisation_energy_eV": 3.95, "bare_electron_affinity_eV": -1.66}, "film": {"formula": "Sr3V2O8", "space_group": "R-3m", "lattice_lengths_A": [5.579, 5.579, 20.135], "face": "(0001)", "cells_in_the_ending": 1, "outer_planes_before_relaxing": "Sr, O₃ at 0.6 Å, V at 1.2 Å, SrO at 2.5 Å", "on_the_relaxed_bare_face": "each element's outermost atom lies at a depth of 0.0 Å for Sr, 0.2 Å for O and 1.0 Å for V", "note": "The lattice lengths are the unstrained crystal's, and the bare levels the strained film's.", "hse06_gap_eV": 5.23, "r2scan_rvv10_gap_without_spin_orbit_coupling_eV": 4.06, "spin_orbit_coupling_included": true, "bare_ionisation_energy_eV": 5.28, "bare_electron_affinity_eV": 0.05}, "fit": "4 cells of Sr₃V₂O₈(0001) on 1 of Sr₃SiO₅(110), with [10-10] along [1-10], in 105.3 Å² and 300 atoms; the film is strained by +1.0% and −3.3% in the plane and +1.0% along its normal", "values": {"valence_offset_eV": -1.58, "conduction_offset_eV": -1.96, "work_of_separation_J_per_m2": 1.28, "shortest_distance_across_A": 2.28, "interface_dipole_eV": -0.25, "alignment": "staggered (type II), with the lower conduction edge in Sr₃V₂O₈ and the higher valence edge in Sr₃SiO₅"}, "standard_errors": {}, "definitions": {"valence_offset_eV": "The film's valence edge less the substrate's.", "conduction_offset_eV": "The film's conduction edge less the substrate's.", "work_of_separation_J_per_m2": "The energy to part the interface into two relaxed slabs, with the film still strained.", "shortest_distance_across_A": "The shortest distance between an atom of the substrate and one of the film.", "interface_dipole_eV": "How far joining raises the film's levels against the substrate's, from where a common vacuum level puts them."}, "search": ["the learned potential PET-MAD, with D3's dispersion, relaxed 48 placings of 2 pairs of endings, and has a work of separation of 1.35 J/m² for this one", "Sr₃SiO₅ ends, before relaxing and in one cell of its face, in Sr, Sr₂O₂ at 0.6 Å, Sr at 1.3 Å, O₄ at 1.8 Å (the cut goes through a plane of Sr₂, and leaves it partly filled, with Sr)", "Sr₃V₂O₈ ends, before relaxing and in one cell of its face, in Sr, O₃ at 0.6 Å, V at 1.2 Å, SrO at 2.5 Å"], "other_endings": ["in the same DFT with Sr₃SiO₅ ending in Sr₂O₂, Sr₂ at 0.6 Å, O₄ at 1.2 Å, Sr₄Si₄O₄ at 2.4 Å (the cut goes through a plane of Sr₄O₄, and leaves it partly filled, with Sr₂O₂), which ranks 0.06 J/m² behind: valence offset −0.92 eV, conduction offset −1.30 eV, dipole −0.42 eV and work of separation 1.21 J/m², with a bare ionisation energy of 4.78 eV for Sr₃SiO₅ and Sr–O nearest across (its joined cell's furthest atom, of Sr, moved 0.94 Å)"], "bonding": "shortest distance across 2.28 Å (Sr–O, the film's atom first); contacts within 1.17 times their covalent radii and 0.7 Å of both atoms' shortest: Sr–O 3.8 per nm² at 2.28–2.79 Å, O–Sr 9.5 per nm² at 2.39–3.03 Å, V–Sr 0.9 per nm² at 3.30 Å", "structure": {"cell_A": [[9.762, 0.0, 0.0], [0.0, 10.787, 0.0], [0.0, 0.0, 53.76]], "symbols": "Sr Sr Sr O O Sr O O O O O O O O Sr Sr Sr Sr Si Si Si Si O O O O O O O O Sr Sr Sr Sr Sr Sr O O O O Sr Sr O O O O O O O O Sr Sr Sr Sr Si Si Si Si O O O O O O O O Sr Sr Sr Sr Sr Sr O O O O Sr Sr O O O O O O O O Sr Sr Sr Sr Si Si Si Si O O O O O O O O Sr Sr Sr Sr Sr Sr O O O O Sr Sr O O O O O O O O Sr Sr Sr Sr Si Si Si Si O O O O O O O O Sr Sr Sr O O Sr Sr O O O V O Sr O V O O O Sr Sr O O O V O Sr O V O O O Sr Sr O O O V O Sr O V O O O Sr Sr O O O V O Sr O V O O O Sr Sr O O O V O Sr O V O O O Sr Sr O O O V O Sr O V O O O Sr Sr O O O V O Sr O V O O O Sr Sr O O O V O Sr O V O O O Sr Sr O O O V O Sr O V O O O Sr Sr O O O V O Sr O V O O O Sr Sr O O O V O Sr O V O O O Sr Sr O O O V O Sr O V O O O Sr", "substrate_atoms": 144, "positions_from_the_learned_potential_A": [[5.08, 8.15, 6.8], [7.77, 0.19, 7.48], [7.64, 5.14, 7.64], [7.1, 2.83, 7.34], [7.12, 8.7, 7.19], [4.96, 2.61, 7.97], [0.01, 4.44, 8.54], [5.28, 6.2, 8.21], [4.32, 9.67, 8.4], [0.05, 0.91, 8.51], [3.73, 4.26, 9.38], [8.46, 6.4, 9.78], [6.07, 0.81, 9.18], [1.29, 9.72, 10.04], [1.75, 2.79, 9.73], [2.94, 8.05, 9.87], [8.05, 2.58, 9.78], [6.83, 8.17, 9.72], [4.73, 10.72, 9.59], [0.11, 0.0, 9.86], [9.75, 5.4, 9.85], [4.94, 5.33, 9.57], [1.31, 6.28, 10.16], [6.24, 4.34, 9.86], [8.44, 10.01, 10.05], [3.62, 1.11, 9.87], [4.7, 6.39, 10.79], [9.52, 4.33, 11.08], [0.27, 1.13, 11.04], [5.01, 9.79, 10.91], [9.74, 8.09, 11.51], [4.85, 2.71, 11.53], [2.42, 0.05, 12.13], [7.28, 10.7, 12.22], [7.34, 5.36, 12.11], [2.45, 5.46, 12.24], [2.46, 3.0, 12.15], [7.28, 7.87, 12.19], [7.27, 2.37, 12.13], [2.51, 8.28, 12.24], [0.0, 2.7, 12.8], [4.88, 8.09, 12.8], [5.13, 4.4, 13.34], [0.25, 6.39, 13.34], [9.51, 9.79, 13.34], [4.63, 0.99, 13.34], [8.49, 4.4, 14.36], [3.61, 6.39, 14.36], [1.27, 0.99, 14.36], [6.15, 9.79, 14.36], [6.69, 2.7, 14.61], [7.95, 8.09, 14.61], [3.07, 2.7, 14.61], [1.81, 8.09, 14.61], [0.0, 0.0, 14.61], [4.88, 0.0, 14.61], [4.88, 5.39, 14.61], [0.0, 5.39, 14.61], [6.15, 6.39, 14.86], [1.27, 4.4, 14.86], [3.61, 9.79, 14.86], [8.49, 0.99, 14.86], [9.51, 6.39, 15.89], [4.63, 4.4, 15.89], [5.13, 0.99, 15.89], [0.25, 9.79, 15.89], [4.88, 8.09, 16.42], [0.0, 2.7, 16.42], [7.32, 0.08, 17.05], [2.44, 10.71, 17.05], [2.44, 5.32, 17.05], [7.32, 5.47, 17.05], [7.32, 2.98, 17.05], [2.44, 7.81, 17.05], [2.44, 2.42, 17.05], [7.32, 8.37, 17.05], [4.88, 2.7, 17.68], [0.0, 8.09, 17.68], [0.25, 4.4, 18.22], [5.13, 6.39, 18.22], [4.63, 9.79, 18.22], [9.51, 0.99, 18.22], [3.61, 4.4, 19.25], [8.49, 6.39, 19.25], [6.15, 0.99, 19.25], [1.27, 9.79, 19.25], [1.81, 2.7, 19.49], [3.07, 8.09, 19.49], [7.95, 2.7, 19.49], [6.69, 8.09, 19.49], [4.88, 0.0, 19.49], [0.0, 0.0, 19.49], [0.0, 5.39, 19.49], [4.88, 5.39, 19.49], [1.27, 6.39, 19.74], [6.15, 4.4, 19.74], [8.49, 9.79, 19.74], [3.61, 0.99, 19.74], [4.63, 6.39, 20.77], [9.51, 4.4, 20.77], [0.25, 0.99, 20.77], [5.13, 9.79, 20.77], [9.73, 8.13, 21.35], [4.92, 2.69, 21.28], [2.5, 0.07, 21.97], [7.29, 10.72, 21.84], [7.3, 5.34, 21.99], [2.42, 5.44, 21.86], [2.42, 2.99, 21.93], [7.37, 7.87, 21.87], [7.37, 2.37, 21.96], [2.37, 8.33, 21.87], [9.76, 2.68, 22.65], [4.91, 8.08, 22.61], [5.21, 4.25, 23.05], [0.07, 6.51, 23.39], [9.26, 10.02, 23.19], [4.76, 1.1, 23.07], [8.38, 4.33, 24.08], [3.54, 6.09, 24.0], [1.34, 0.88, 24.15], [6.27, 9.9, 23.99], [6.68, 2.58, 24.4], [7.87, 8.12, 24.29], [3.17, 2.75, 24.29], [1.96, 8.05, 24.24], [9.72, 0.06, 24.53], [4.94, 10.77, 24.28], [5.0, 5.35, 24.24], [9.52, 5.38, 24.56], [6.14, 6.48, 24.13], [1.08, 4.44, 24.83], [3.65, 9.78, 24.19], [8.7, 1.19, 25.18], [9.07, 6.21, 25.92], [4.93, 4.44, 25.59], [4.92, 0.86, 25.64], [0.26, 9.67, 25.63], [0.3, 2.89, 26.72], [2.63, 10.75, 26.28], [2.8, 5.35, 26.37], [2.63, 7.78, 26.55], [2.48, 2.44, 26.54], [0.45, 7.95, 27.32], [0.1, 2.83, 46.96], [2.29, 4.03, 46.6], [2.76, 1.31, 46.65], [5.04, 3.08, 46.33], [1.8, 0.12, 45.93], [5.23, 0.22, 44.67], [3.26, 2.79, 44.51], [2.12, 0.14, 44.25], [5.08, 0.14, 42.97], [4.25, 1.5, 42.4], [4.27, 4.14, 42.45], [1.79, 2.83, 42.34], [1.84, 0.14, 41.83], [3.46, 2.82, 40.37], [1.02, 1.46, 39.79], [0.99, 9.58, 39.79], [3.47, 0.15, 39.77], [5.08, 0.12, 39.18], [3.42, 2.84, 37.95], [1.83, 0.13, 37.71], [5.13, 0.12, 37.47], [3.47, 2.84, 36.25], [2.64, 9.59, 35.64], [2.68, 1.46, 35.63], [0.2, 0.12, 35.66], [5.09, 0.14, 35.05], [1.83, 0.13, 33.6], [4.16, 1.3, 33.02], [4.33, 4.05, 33.1], [1.84, 2.75, 32.87], [3.5, 2.73, 32.41], [1.77, 10.66, 31.1], [0.09, 3.03, 31.0], [3.87, 2.77, 30.75], [1.77, 0.31, 29.46], [1.45, 1.95, 29.22], [0.66, 10.19, 28.51], [3.34, 0.01, 28.77], [3.97, 2.58, 28.29], [0.1, 8.22, 46.96], [2.29, 9.42, 46.6], [2.76, 6.71, 46.65], [5.04, 8.47, 46.33], [1.8, 5.51, 45.93], [5.23, 5.61, 44.67], [3.26, 8.18, 44.51], [2.12, 5.54, 44.25], [5.08, 5.53, 42.97], [4.25, 6.9, 42.4], [4.27, 9.53, 42.45], [1.79, 8.22, 42.34], [1.84, 5.53, 41.83], [3.46, 8.22, 40.37], [1.02, 6.85, 39.79], [0.99, 4.19, 39.79], [3.47, 5.55, 39.77], [5.08, 5.52, 39.18], [3.42, 8.23, 37.95], [1.83, 5.52, 37.71], [5.13, 5.52, 37.47], [3.47, 8.23, 36.25], [2.64, 4.2, 35.64], [2.68, 6.86, 35.63], [0.2, 5.51, 35.66], [5.09, 5.53, 35.05], [1.83, 5.52, 33.6], [4.16, 6.69, 32.97], [4.35, 9.45, 33.18], [1.84, 8.19, 32.89], [3.51, 8.17, 32.46], [1.7, 5.06, 31.06], [0.1, 8.54, 31.02], [3.87, 8.36, 30.82], [1.79, 5.65, 29.47], [1.57, 7.34, 29.45], [0.72, 4.99, 28.29], [3.38, 5.39, 28.87], [3.88, 8.12, 28.47], [4.98, 0.13, 46.96], [7.17, 1.33, 46.6], [7.64, 9.4, 46.65], [0.16, 0.38, 46.33], [6.68, 8.21, 45.93], [0.35, 8.31, 44.67], [8.14, 0.09, 44.51], [7.0, 8.23, 44.25], [0.2, 8.23, 42.97], [9.13, 9.59, 42.4], [9.15, 1.44, 42.45], [6.67, 0.13, 42.34], [6.72, 8.23, 41.83], [8.34, 0.13, 40.37], [5.91, 9.55, 39.79], [5.87, 6.89, 39.79], [8.35, 8.24, 39.77], [0.2, 8.21, 39.18], [8.3, 0.14, 37.95], [6.71, 8.22, 37.71], [0.25, 8.21, 37.47], [8.35, 0.14, 36.25], [7.52, 6.89, 35.64], [7.56, 9.55, 35.63], [5.08, 8.21, 35.66], [0.21, 8.23, 35.05], [6.71, 8.22, 33.6], [9.15, 9.7, 33.08], [9.08, 1.61, 32.98], [6.69, 0.22, 32.9], [8.32, 0.22, 32.36], [6.98, 8.4, 31.23], [4.98, 10.74, 30.97], [8.48, 0.12, 30.66], [6.82, 8.16, 29.58], [6.02, 9.46, 28.86], [5.95, 6.77, 29.13], [8.37, 8.06, 28.84], [8.0, 0.05, 28.15], [4.98, 5.52, 46.96], [7.17, 6.73, 46.6], [7.64, 4.01, 46.65], [0.16, 5.78, 46.33], [6.68, 2.81, 45.93], [0.35, 2.91, 44.67], [8.14, 5.48, 44.51], [7.0, 2.84, 44.25], [0.2, 2.84, 42.97], [9.13, 4.2, 42.4], [9.15, 6.83, 42.45], [6.67, 5.52, 42.34], [6.72, 2.83, 41.83], [8.34, 5.52, 40.37], [5.91, 4.16, 39.79], [5.87, 1.49, 39.79], [8.35, 2.85, 39.77], [0.2, 2.82, 39.18], [8.3, 5.53, 37.95], [6.71, 2.83, 37.71], [0.25, 2.82, 37.47], [8.35, 5.53, 36.25], [7.52, 1.5, 35.64], [7.56, 4.16, 35.63], [5.08, 2.81, 35.66], [0.21, 2.83, 35.05], [6.71, 2.82, 33.6], [9.19, 4.3, 33.06], [9.09, 7.0, 32.92], [6.71, 5.57, 32.9], [8.34, 5.59, 32.34], [7.1, 2.92, 31.18], [5.03, 5.24, 30.95], [8.45, 5.46, 30.63], [6.91, 2.73, 29.52], [6.02, 4.03, 28.89], [6.05, 1.33, 29.1], [8.41, 2.69, 28.66], [7.92, 5.48, 28.16]], "relaxed_positions_A": [[5.08, 8.15, 6.8], [7.77, 0.19, 7.48], [7.64, 5.14, 7.64], [7.1, 2.83, 7.34], [7.12, 8.7, 7.19], [4.96, 2.61, 7.97], [0.01, 4.44, 8.54], [5.28, 6.2, 8.21], [4.32, 9.67, 8.4], [0.05, 0.91, 8.51], [3.73, 4.26, 9.38], [8.46, 6.4, 9.78], [6.07, 0.81, 9.18], [1.29, 9.72, 10.04], [1.75, 2.79, 9.73], [2.94, 8.05, 9.87], [8.05, 2.58, 9.78], [6.83, 8.17, 9.72], [4.73, 10.72, 9.59], [0.11, 0.0, 9.86], [9.75, 5.4, 9.85], [4.94, 5.33, 9.57], [1.31, 6.28, 10.16], [6.24, 4.34, 9.86], [8.44, 10.01, 10.05], [3.62, 1.11, 9.87], [4.7, 6.39, 10.79], [9.52, 4.33, 11.08], [0.27, 1.13, 11.04], [5.01, 9.79, 10.91], [9.74, 8.09, 11.51], [4.85, 2.71, 11.53], [2.42, 0.05, 12.13], [7.28, 10.7, 12.22], [7.34, 5.36, 12.11], [2.45, 5.46, 12.24], [2.46, 3.0, 12.15], [7.28, 7.87, 12.19], [7.27, 2.37, 12.13], [2.51, 8.28, 12.24], [0.0, 2.7, 12.8], [4.88, 8.09, 12.8], [5.13, 4.4, 13.34], [0.25, 6.39, 13.34], [9.51, 9.79, 13.34], [4.63, 0.99, 13.34], [8.49, 4.4, 14.36], [3.61, 6.39, 14.36], [1.27, 0.99, 14.36], [6.15, 9.79, 14.36], [6.69, 2.7, 14.61], [7.95, 8.09, 14.61], [3.07, 2.7, 14.61], [1.81, 8.09, 14.61], [0.0, 0.0, 14.61], [4.88, 0.0, 14.61], [4.88, 5.39, 14.61], [0.0, 5.39, 14.61], [6.15, 6.39, 14.86], [1.27, 4.4, 14.86], [3.61, 9.79, 14.86], [8.49, 0.99, 14.86], [9.51, 6.39, 15.89], [4.63, 4.4, 15.89], [5.13, 0.99, 15.89], [0.25, 9.79, 15.89], [4.88, 8.09, 16.42], [0.0, 2.7, 16.42], [7.32, 0.08, 17.05], [2.44, 10.71, 17.05], [2.44, 5.32, 17.05], [7.32, 5.47, 17.05], [7.32, 2.98, 17.05], [2.44, 7.81, 17.05], [2.44, 2.42, 17.05], [7.32, 8.37, 17.05], [4.88, 2.7, 17.68], [0.0, 8.09, 17.68], [0.25, 4.4, 18.22], [5.13, 6.39, 18.22], [4.63, 9.79, 18.22], [9.51, 0.99, 18.22], [3.61, 4.4, 19.25], [8.49, 6.39, 19.25], [6.15, 0.99, 19.25], [1.27, 9.79, 19.25], [1.81, 2.7, 19.49], [3.07, 8.09, 19.49], [7.95, 2.7, 19.49], [6.69, 8.09, 19.49], [4.88, 0.0, 19.49], [0.0, 0.0, 19.49], [0.0, 5.39, 19.49], [4.88, 5.39, 19.49], [1.27, 6.39, 19.74], [6.15, 4.4, 19.74], [8.49, 9.79, 19.74], [3.61, 0.99, 19.74], [4.63, 6.39, 20.77], [9.51, 4.4, 20.77], [0.25, 0.99, 20.77], [5.13, 9.79, 20.77], [9.72, 8.12, 21.32], [4.93, 2.69, 21.26], [2.49, 0.08, 21.97], [7.26, 10.71, 21.83], [7.31, 5.34, 22.0], [2.43, 5.44, 21.84], [2.42, 2.99, 21.93], [7.37, 7.89, 21.88], [7.37, 2.36, 21.99], [2.36, 8.33, 21.89], [9.76, 2.68, 22.61], [4.91, 8.08, 22.62], [5.22, 4.24, 23.06], [0.02, 6.5, 23.38], [9.18, 10.12, 23.25], [4.74, 1.11, 23.08], [8.41, 4.27, 24.13], [3.56, 6.08, 24.01], [1.23, 1.0, 24.26], [6.22, 9.89, 24.0], [6.68, 2.55, 24.4], [7.88, 8.13, 24.28], [3.17, 2.78, 24.28], [1.96, 8.01, 24.24], [9.67, 0.07, 24.62], [4.91, 10.78, 24.28], [5.03, 5.34, 24.25], [9.51, 5.38, 24.57], [6.17, 6.47, 24.13], [1.11, 4.51, 24.84], [3.58, 9.82, 24.18], [8.63, 1.06, 25.46], [9.06, 6.22, 25.92], [4.96, 4.43, 25.61], [4.89, 0.87, 25.65], [0.31, 9.61, 25.62], [0.3, 2.91, 26.65], [2.6, 10.78, 26.28], [2.84, 5.34, 26.39], [2.66, 7.76, 26.55], [2.5, 2.51, 26.55], [0.49, 7.93, 27.32], [0.12, 2.84, 46.93], [2.31, 4.04, 46.57], [2.78, 1.33, 46.62], [5.06, 3.09, 46.31], [1.82, 0.13, 45.91], [5.25, 0.23, 44.64], [3.27, 2.8, 44.49], [2.13, 0.16, 44.22], [5.1, 0.15, 42.95], [4.27, 1.51, 42.37], [4.28, 4.15, 42.43], [1.81, 2.84, 42.31], [1.85, 0.15, 41.8], [3.47, 2.83, 40.35], [1.04, 1.47, 39.76], [1.01, 9.6, 39.77], [3.49, 0.16, 39.74], [5.1, 0.14, 39.15], [3.44, 2.85, 37.93], [1.85, 0.14, 37.68], [5.15, 0.13, 37.44], [3.48, 2.85, 36.22], [2.66, 9.6, 35.61], [2.7, 1.48, 35.6], [0.21, 0.13, 35.63], [5.11, 0.15, 35.02], [1.85, 0.14, 33.57], [4.18, 1.3, 33.0], [4.36, 4.05, 33.09], [1.86, 2.76, 32.88], [3.52, 2.74, 32.4], [1.78, 10.65, 31.11], [0.11, 3.02, 30.98], [3.88, 2.78, 30.74], [1.78, 0.31, 29.46], [1.46, 1.94, 29.22], [0.66, 10.17, 28.53], [3.35, 0.01, 28.78], [4.0, 2.55, 28.26], [0.12, 8.23, 46.93], [2.31, 9.43, 46.57], [2.78, 6.72, 46.62], [5.06, 8.49, 46.31], [1.82, 5.52, 45.91], [5.25, 5.62, 44.64], [3.27, 8.19, 44.49], [2.13, 5.55, 44.22], [5.1, 5.54, 42.95], [4.27, 6.91, 42.37], [4.28, 9.54, 42.43], [1.81, 8.23, 42.31], [1.85, 5.54, 41.8], [3.47, 8.23, 40.35], [1.04, 6.86, 39.76], [1.01, 4.2, 39.77], [3.49, 5.56, 39.74], [5.1, 5.53, 39.15], [3.44, 8.24, 37.93], [1.85, 5.54, 37.68], [5.15, 5.53, 37.44], [3.48, 8.24, 36.22], [2.66, 4.21, 35.61], [2.7, 6.87, 35.6], [0.21, 5.52, 35.63], [5.11, 5.54, 35.02], [1.85, 5.53, 33.57], [4.18, 6.69, 32.96], [4.37, 9.45, 33.17], [1.86, 8.21, 32.89], [3.53, 8.18, 32.44], [1.72, 5.06, 31.07], [0.1, 8.56, 31.0], [3.9, 8.38, 30.81], [1.82, 5.66, 29.49], [1.61, 7.36, 29.47], [0.73, 5.02, 28.31], [3.4, 5.41, 28.88], [3.91, 8.12, 28.45], [5.0, 0.14, 46.93], [7.19, 1.34, 46.57], [7.66, 9.42, 46.62], [0.18, 0.39, 46.31], [6.7, 8.22, 45.91], [0.37, 8.32, 44.64], [8.15, 0.1, 44.49], [7.01, 8.25, 44.22], [0.22, 8.24, 42.95], [9.15, 9.6, 42.37], [9.16, 1.45, 42.43], [6.69, 0.14, 42.31], [6.73, 8.24, 41.8], [8.36, 0.14, 40.35], [5.92, 9.56, 39.76], [5.89, 6.9, 39.77], [8.37, 8.25, 39.74], [0.22, 8.23, 39.15], [8.32, 0.15, 37.93], [6.73, 8.23, 37.68], [0.27, 8.22, 37.44], [8.36, 0.15, 36.22], [7.54, 6.91, 35.61], [7.58, 9.57, 35.6], [5.1, 8.22, 35.63], [0.23, 8.24, 35.02], [6.73, 8.23, 33.57], [9.16, 9.71, 33.07], [9.1, 1.62, 32.99], [6.71, 0.24, 32.91], [8.34, 0.24, 32.36], [7.0, 8.47, 31.21], [5.04, 10.73, 30.94], [8.5, 0.17, 30.67], [6.85, 8.18, 29.56], [6.06, 9.47, 28.8], [5.98, 6.78, 29.14], [8.39, 8.04, 28.82], [8.04, 0.11, 28.01], [5.0, 5.53, 46.93], [7.19, 6.74, 46.57], [7.66, 4.02, 46.62], [0.18, 5.79, 46.31], [6.7, 2.82, 45.91], [0.37, 2.93, 44.64], [8.15, 5.49, 44.49], [7.01, 2.85, 44.22], [0.22, 2.85, 42.95], [9.15, 4.21, 42.37], [9.16, 6.85, 42.43], [6.69, 5.53, 42.31], [6.73, 2.84, 41.8], [8.36, 5.53, 40.35], [5.92, 4.17, 39.76], [5.89, 1.5, 39.77], [8.37, 2.86, 39.74], [0.22, 2.83, 39.15], [8.32, 5.55, 37.93], [6.73, 2.84, 37.68], [0.27, 2.83, 37.44], [8.36, 5.54, 36.22], [7.54, 1.51, 35.61], [7.58, 4.17, 35.6], [5.1, 2.82, 35.63], [0.23, 2.84, 35.02], [6.73, 2.83, 33.57], [9.2, 4.3, 33.05], [9.11, 7.01, 32.93], [6.73, 5.59, 32.9], [8.36, 5.6, 32.34], [7.12, 2.94, 31.18], [5.06, 5.24, 30.93], [8.46, 5.5, 30.64], [6.93, 2.74, 29.5], [6.03, 4.03, 28.89], [6.1, 1.33, 29.08], [8.43, 2.74, 28.64], [7.93, 5.48, 28.14]], "largest_force_eV_per_A": 0.019}, "notes_on_the_results": {"warnings": ["Alone, the slab of Sr₃SiO₅ has states deep in its gap, as a face that isn't fully reconstructed does. Its bare levels, the dipole and the work may therefore be far from a real surface's, and so may the line-up where the crystals hardly bond."]}, "run_times": ["structure search with the learned potential PET-MAD and D3 (300 atoms): 930 s on 16 vCPUs (Intel Xeon).", "r²SCAN+rVV10 potentials and edges of a bulk crystal in our DFT code, 2 runs (13 to 36 atoms): 10 to 11 s each on 16 vCPUs (AMD EPYC).", "HSE06 band edges of a bulk crystal in our DFT code (36 atoms): 8 s on 60 vCPUs (AMD EPYC).", "HSE06 band edges of a bulk crystal in our DFT code (13 atoms): 22 s on 16 vCPUs (AMD EPYC).", "r²SCAN+rVV10 relaxation of a slab in our DFT code, 5 runs (144 to 300 atoms): 173 to 1,849 s each on 16 vCPUs (AMD EPYC, Intel Xeon).", "r²SCAN+rVV10 single point of a slab in our DFT code, 5 runs (144 to 300 atoms): 52 to 421 s each on 16 vCPUs (AMD EPYC)."]}